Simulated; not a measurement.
{"series": "Competing phases: perovskite BaTiO₃ with 1 M for Ba and 1 Ta for Ti in 8 formula units, with its cations in a quasi-random order, stress-free", "what_changes": "M", "about": "These values are gathered from the members' own records, and the series may have further members that aren't given here. A pair of members is compared in the methods that have both. The methods disagree on it if two put it in opposite orders, each by more than any stated margin, and it's otherwise too close to tell if one is within that margin. Signs are counted likewise. A percentage is null where the mean size is within the margin. Agreement between methods doesn't show that they're right.", "quantities": [{"quantity": "its energy over the compounds into which it could split, in meV per formula unit", "methods_and_checks": ["DFT in VASP at 0 K, in small ordered cells, from structures that the learned potential PET-MAD proposed. Each functional has its own relaxations, but for HSE06, which is on the r²SCAN+rVV10 structures. For such cells it has no check against measurements. A doped cell is one arrangement in one shape of cell, either of which can decide the sign of a change."], "members": [{"member": "K", "r²SCAN+rVV10": 27.7, "PBEsol": 23.5, "LDA": 29.0, "HSE06": 23.2}, {"member": "Na", "r²SCAN+rVV10": 56.0, "PBEsol": 37.6, "LDA": 48.3, "HSE06": 39.7}], "agreement": {"margin": 1.5, "all methods": {"on_each_member's_sign": {"agree": 2, "disagree": 0}, "on_each_pair's_order": {"agree": 1, "disagree": 0}}, "PBEsol against r²SCAN+rVV10": {"on_each_member's_sign": {"agree": 2, "disagree": 0}, "on_each_pair's_order": {"agree": 1, "disagree": 0}, "mean_difference": -11.3, "mean_absolute_difference_as_percent_of_the_mean_size": 27.0, "mean_absolute_difference_in_changes_between_members_as_percent_of_their_mean_size": 50.2}, "LDA against r²SCAN+rVV10": {"on_each_member's_sign": {"agree": 2, "disagree": 0}, "on_each_pair's_order": {"agree": 1, "disagree": 0}, "mean_difference": -3.2, "mean_absolute_difference_as_percent_of_the_mean_size": 10.8, "mean_absolute_difference_in_changes_between_members_as_percent_of_their_mean_size": 31.8}, "HSE06 against r²SCAN+rVV10": {"on_each_member's_sign": {"agree": 2, "disagree": 0}, "on_each_pair's_order": {"agree": 1, "disagree": 0}, "mean_difference": -10.4, "mean_absolute_difference_as_percent_of_the_mean_size": 24.9, "mean_absolute_difference_in_changes_between_members_as_percent_of_their_mean_size": 41.7}}}]}